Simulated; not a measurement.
{"subject": "Diffusion of Mg along the Σ3 (112)[1-10] symmetric tilt boundary of Mo (bcc)", "series": ["Solutes and the host's own atoms diffusing along the Σ3 (112)[1-10] symmetric tilt boundary of Mo (bcc), in which the moving element changes", "Diffusion of Mg along grain boundaries of Mo (bcc), in which the boundary changes", "Diffusion of Mg along the Σ3 (112)[1-10] symmetric tilt boundary of metals, in which the host changes"], "method": "Plane-wave PAW r²SCAN, at a cutoff of 450 eV, with no spin–orbit coupling, zero-point energy, tunnelling or entropy. The periodic cell has 120 sites and one defect, 8.9 Å from its images. Its size is fixed, as are the atoms at its second boundary, 12.9 Å away. The perfect crystal's cell has 128 sites, and meshes that are about as dense. A learned potential proposed the defect's forms and the hops between them, some of several atoms at once, within about 4.5 Å of the boundary. An optimiser of ours then relaxed on r²SCAN's forces the forms that might be lowest, and the forms and saddles of the lowest routes, aiming at 0.03 eV/Å, on 6 k-points and with a Gaussian smearing of 0.25 eV. Those runs had no spin. Hops in which atoms pass from site to site in a ring round the cell were left out. Each relaxed hop was traced from end to end, in steps that move no atom by more than about 1 Å, so a short one may have no points but its ends and its top. No frequencies were calculated. Each energy is a single point on 30 k-points, with a search for lower electronic states, extrapolated from a smearing of 0.15 eV. There the program solves a few k-points and interpolates to the rest, and the search's trials take a coarser mesh. The other methods are such single points on r²SCAN's deciding structures, on 30 k-points, scaled to their own volume of Mo: PBEsol (300 eV, lengths × 0.9932) and RPBE (300 eV, lengths × 1.008). Lengths, charges and moments are r²SCAN's. A route is a chain of hops that carries Mg on without end, at least partly along the named direction, and its migration barrier is its highest point over that defect's lowest form. A guest and its vacancy or extra atom travel together, within about half the cell's width, so routes on which they part are left out. Each activation energy counts from the lowest state in its own cell, so where the boundary binds the mover it can have a higher one than the crystal and still carry more. An activation energy adds the cost of forming that defect from the lowest state of Mg in the same cell, with the host's atoms taken from or given to the perfect crystal.", "known_errors": "In random cases without a gap, a second search, twice as hard and on another potential, changed the easiest direction's value by 0.03 eV on average (2% of the mean value), and by over 0.1 eV in 4 of 32, and the other direction's by 0.02 eV on average (1% of the mean value), and by over 0.1 eV in 3 of 32. In tests, mostly of metals' grain boundaries, a new search in a cell of about twice the area changed the easiest direction's value by 0.15 eV on average (8% of the mean value), and by over 0.1 eV in 7 of 12, and the other direction's by 0.13 eV on average (6% of the mean value), and by over 0.1 eV in 3 of 11. One ordered boundary or interface at 0 K isn't a real one, which is more disordered and has many routes.", "lab_check": "This sort missed its lab check, of activation energies in metals. Differences between guests in one metal were off by 0.41 eV, or 148% of their measured size. Differences between metals' self-diffusion were off by 0.50 eV, or 54% of their measured size. Most guests' measurements are of the triple product, which includes segregation, and were compared with the route's top over the guest in the perfect crystal. The median of three of our higher-energy boundaries stood for a polycrystal. Each was taken in its easiest direction, though a real polycrystal needs the harder ones too.", "clean_boundary": {"method": "r²SCAN", "crystal": "bcc", "sigma": 3, "disorientation_deg": 60.0, "energy_J_m2": 0.627, "excess_volume_A": 0.07, "work_of_separation_J_m2": 5.64, "roomiest_hole_radius_A": 1.95, "roomiest_hole_radius_in_the_bulk_A": 1.76, "repeat_in_coincidence_cells": 1, "found_by": "A search of 3,682 trials on interatomic potentials, ranked by the learned PET-MAD, varied the grains' slide, the boundary's number of atoms and its repeat, at the crystal's composition. r²SCAN relaxed the lowest candidates, and this is the lowest of those that ended soundly, or the simplest that ties with it."}, "in_the_perfect_crystal": [{"defect": "Mg on a site", "searched": {"PET-MAD": {"starts": 5, "forms": 1}, "r²SCAN": {"forms": 1}}, "forms": [{"form": "A", "Mg": {"neighbours_A": {"Mo": [2.78, 2.78, 2.78, 2.78, 2.78, 2.78, 2.78, 2.78, 3.12, 3.12, 3.12, 3.12, 3.12, 3.12]}, "next_atom_beyond_those_A": 4.46, "Voronoi_volume_A3": 16.1, "from_the_nearest_Mo_site_A": 0.0, "Bader_charge_e": 1.56}, "over_the_lowest_form_eV": {"r²SCAN": 0.0}}], "lowest_form_over_the_lowest_state_of_Mg_here_eV": {"r²SCAN": 0.0, "PBEsol": 0.0, "RPBE": 0.0}}, {"defect": "Mg in place of Mo, with one Mo vacancy", "searched": {"PET-MAD": {"starts": 25, "forms": 6, "paths": 12}, "r²SCAN": {"forms": 2, "paths": 2}}, "forms": [{"form": "A", "Mg": {"neighbours_A": {"Mo": [2.75, 2.75, 2.75, 2.82, 2.82, 2.82, 2.93, 3.03, 3.03, 3.03, 3.22, 3.22, 3.22]}, "next_atom_beyond_those_A": 4.27, "Voronoi_volume_A3": 18.2, "from_the_nearest_Mo_site_A": 0.19, "Bader_charge_e": 1.55}, "emptiest_Mo_site_before_it_was_emptied": {"neighbours_A": {"Mo": [2.73, 2.73, 2.73, 2.73, 2.73, 2.73, 2.73, 2.73, 3.15, 3.15, 3.15, 3.15, 3.15, 3.15]}, "next_atom_beyond_those_A": 4.46, "Voronoi_volume_A3": 15.6}, "nearest_atom_to_that_site_now_A": 2.54, "Mg_to_that_A": 2.54, "over_the_lowest_form_eV": {"r²SCAN": 0.0}}, {"form": "B", "Mg": {"neighbours_A": {"Mo": [2.78, 2.78, 2.78, 2.78, 2.78, 2.78, 2.78, 2.78, 3.11, 3.11, 3.11, 3.12, 3.13, 3.13]}, "next_atom_beyond_those_A": 4.45, "Voronoi_volume_A3": 16.2, "from_the_nearest_Mo_site_A": 0.01, "Bader_charge_e": 1.56}, "emptiest_Mo_site_before_it_was_emptied": {"neighbours_A": {"Mo": [2.73, 2.73, 2.73, 2.73, 2.73, 2.73, 2.73, 2.73, 3.15, 3.15, 3.15, 3.15, 3.15, 3.15]}, "next_atom_beyond_those_A": 4.46, "Voronoi_volume_A3": 15.6}, "nearest_atom_to_that_site_now_A": 2.68, "Mg_to_that_A": 4.45, "over_the_lowest_form_eV": {"r²SCAN": 0.2}}], "lowest_form_over_the_lowest_state_of_Mg_here_eV": {"r²SCAN": 2.92, "PBEsol": 2.84, "RPBE": 2.62}, "main_hops": [{"hop": 1, "between_forms": ["A", "A"], "atoms_that_move_A": [["Mg", 2.35]], "Mg_at_the_top": {"neighbours_A": {"Mo": [2.71, 2.71, 2.71, 2.71, 2.71, 2.71]}, "next_atom_beyond_those_A": 3.38, "Voronoi_volume_A3": 19.9, "Bader_charge_e": 1.54}, "top_over_its_two_ends_eV": {"r²SCAN": [0.64, 0.64]}, "top_over_the_lowest_form_eV": {"r²SCAN": 0.64}}, {"hop": 2, "between_forms": ["A", "B"], "atoms_that_move_A": [["Mo", 2.66]], "Mo_at_the_top": {"neighbours_A": {"Mo": [2.65, 2.66, 2.66, 2.69, 2.69, 2.7]}, "next_atom_beyond_those_A": 3.14, "Voronoi_volume_A3": 19.2, "Bader_charge_e": 0.04}, "top_over_its_two_ends_eV": {"r²SCAN": [1.4, 1.2]}, "top_over_the_lowest_form_eV": {"r²SCAN": 1.4}}], "lowest_route_in_any_direction": {"hops_in_a_repeat": 7, "repeat_A": 2.74, "highest_hop": 2, "migration_barrier_eV": {"r²SCAN": 1.4, "PBEsol": 1.31, "RPBE": 1.24}}}, {"defect": "Mg as an interstitial, or on a site beside an interstitial Mo atom", "not_calculated": "The learned potential put this defect's forms, and any routes that it found, over 1 eV above another's."}], "at_the_boundary": [{"defect": "Mg on a site", "searched": {"PET-MAD": {"starts": 20, "forms": 4}, "r²SCAN": {"forms": 3}}, "forms": [{"form": "A", "Mg": {"height_A": 1.35, "neighbours_A": {"Mo": [2.72, 2.75, 2.75, 2.77, 2.77, 2.81, 2.85, 2.85, 3.07, 3.11, 3.11, 3.14, 3.14]}, "next_atom_beyond_those_A": 3.76, "Voronoi_volume_A3": 16.4, "from_the_nearest_Mo_site_A": 0.07, "Bader_charge_e": 1.55}, "over_the_lowest_form_eV": {"r²SCAN": 0.0}}, {"form": "B", "Mg": {"height_A": 0.0, "neighbours_A": {"Mo": [2.77, 2.78, 2.78, 2.82, 2.82, 2.82, 2.82, 2.83, 3.12, 3.12, 3.12, 3.12, 3.2, 3.2]}, "next_atom_beyond_those_A": 4.44, "Voronoi_volume_A3": 16.7, "from_the_nearest_Mo_site_A": 0.06, "Bader_charge_e": 1.56}, "over_the_lowest_form_eV": {"r²SCAN": 0.03}}], "lowest_form_over_the_lowest_state_of_Mg_here_eV": {"r²SCAN": 0.0, "PBEsol": 0.0, "RPBE": 0.0}}, {"defect": "Mg in place of Mo, with one Mo vacancy", "searched": {"PET-MAD": {"starts": 111, "forms": 88, "paths": 212}, "r²SCAN": {"forms": 11, "paths": 11, "further_tops_looked_at": 4}}, "forms": [{"form": "A", "Mg": {"height_A": 1.31, "neighbours_A": {"Mo": [2.69, 2.71, 2.71, 2.88, 2.93, 2.93, 2.93, 2.96, 2.96, 3.09, 3.37, 3.37, 3.45]}, "next_atom_beyond_those_A": 4.11, "Voronoi_volume_A3": 18.6, "from_the_nearest_Mo_site_A": 0.4, "Bader_charge_e": 1.54}, "emptiest_Mo_site_before_it_was_emptied": {"height_A": 1.36, "neighbours_A": {"Mo": [2.69, 2.71, 2.71, 2.72, 2.73, 2.73, 2.77, 2.77, 3.13, 3.14, 3.14, 3.17, 3.17]}, "next_atom_beyond_those_A": 3.85, "Voronoi_volume_A3": 15.9}, "nearest_atom_to_that_site_now_A": 2.33, "Mg_to_that_A": 2.33, "over_the_lowest_form_eV": {"r²SCAN": 0.0}}, {"form": "B", "Mg": {"height_A": 1.33, "neighbours_A": {"Mo": [2.71, 2.72, 2.79, 2.79, 2.83, 2.83, 2.98, 3.01, 3.01, 3.22, 3.26, 3.27]}, "next_atom_beyond_those_A": 3.58, "Voronoi_volume_A3": 18.6, "from_the_nearest_Mo_site_A": 0.21, "Bader_charge_e": 1.54}, "emptiest_Mo_site_before_it_was_emptied": {"height_A": 1.36, "neighbours_A": {"Mo": [2.69, 2.71, 2.71, 2.72, 2.73, 2.73, 2.77, 2.77, 3.13, 3.14, 3.14, 3.17, 3.17]}, "next_atom_beyond_those_A": 3.85, "Voronoi_volume_A3": 15.9}, "nearest_atom_to_that_site_now_A": 2.52, "Mg_to_that_A": 2.52, "over_the_lowest_form_eV": {"r²SCAN": 0.05}}, {"form": "C", "Mg": {"height_A": 1.0, "neighbours_A": {"Mo": [2.77, 2.78, 2.79, 2.85, 2.87, 2.88, 3.01, 3.02, 3.03, 3.27, 3.27, 3.32]}, "next_atom_beyond_those_A": 3.52, "Voronoi_volume_A3": 19.5, "from_the_nearest_Mo_site_A": 0.36, "Bader_charge_e": 1.54}, "emptiest_Mo_site_before_it_was_emptied": {"height_A": 1.36, "neighbours_A": {"Mo": [2.69, 2.71, 2.71, 2.72, 2.73, 2.73, 2.77, 2.77, 3.13, 3.14, 3.14, 3.17, 3.17]}, "next_atom_beyond_those_A": 3.85, "Voronoi_volume_A3": 15.9}, "nearest_atom_to_that_site_now_A": 2.36, "Mg_to_that_A": 2.36, "over_the_lowest_form_eV": {"r²SCAN": 0.09}}, {"form": "D", "Mg": {"height_A": 2.5, "neighbours_A": {"Mo": [2.75, 2.76, 2.77, 2.8, 2.82, 2.82, 2.96, 3.0, 3.03, 3.05, 3.21, 3.23, 3.25]}, "next_atom_beyond_those_A": 4.21, "Voronoi_volume_A3": 18.2, "from_the_nearest_Mo_site_A": 0.21, "Bader_charge_e": 1.55}, "emptiest_Mo_site_before_it_was_emptied": {"height_A": 1.36, "neighbours_A": {"Mo": [2.69, 2.71, 2.71, 2.72, 2.73, 2.73, 2.77, 2.77, 3.13, 3.14, 3.14, 3.17, 3.17]}, "next_atom_beyond_those_A": 3.85, "Voronoi_volume_A3": 15.9}, "nearest_atom_to_that_site_now_A": 2.5, "Mg_to_that_A": 2.5, "over_the_lowest_form_eV": {"r²SCAN": 0.16}}, {"form": "E", "Mg": {"height_A": 1.45, "neighbours_A": {"Mo": [2.74, 2.74, 2.79, 2.82, 2.83, 2.87, 2.95, 2.96, 3.02, 3.06, 3.23, 3.32]}, "next_atom_beyond_those_A": 3.73, "Voronoi_volume_A3": 18.6, "from_the_nearest_Mo_site_A": 0.31, "Bader_charge_e": 1.54}, "emptiest_Mo_site_before_it_was_emptied": {"height_A": 2.61, "neighbours_A": {"Mo": [2.71, 2.71, 2.72, 2.73, 2.73, 2.73, 2.73, 2.76, 3.14, 3.14, 3.14, 3.14, 3.15, 3.19]}, "next_atom_beyond_those_A": 4.44, "Voronoi_volume_A3": 15.6}, "nearest_atom_to_that_site_now_A": 2.43, "Mg_to_that_A": 2.43, "over_the_lowest_form_eV": {"r²SCAN": 0.33}}, {"form": "F", "Mg": {"height_A": 1.32, "neighbours_A": {"Mo": [2.7, 2.75, 2.75, 2.77, 2.77, 2.82, 2.84, 2.85, 3.07, 3.1, 3.1, 3.13, 3.13]}, "next_atom_beyond_those_A": 3.7, "Voronoi_volume_A3": 16.4, "from_the_nearest_Mo_site_A": 0.1, "Bader_charge_e": 1.55}, "emptiest_Mo_site_before_it_was_emptied": {"height_A": 1.36, "neighbours_A": {"Mo": [2.69, 2.71, 2.71, 2.72, 2.73, 2.73, 2.77, 2.77, 3.13, 3.14, 3.14, 3.17, 3.17]}, "next_atom_beyond_those_A": 3.85, "Voronoi_volume_A3": 15.9}, "nearest_atom_to_that_site_now_A": 2.54, "Mg_to_that_A": 3.89, "over_the_lowest_form_eV": {"r²SCAN": 0.34}}, {"form": "G", "Mg": {"height_A": 2.6, "neighbours_A": {"Mo": [2.76, 2.77, 2.78, 2.79, 2.79, 2.79, 2.79, 2.8, 3.09, 3.11, 3.11, 3.12, 3.13, 3.13]}, "next_atom_beyond_those_A": 4.43, "Voronoi_volume_A3": 16.2, "from_the_nearest_Mo_site_A": 0.03, "Bader_charge_e": 1.56}, "emptiest_Mo_site_before_it_was_emptied": {"height_A": 1.36, "neighbours_A": {"Mo": [2.69, 2.71, 2.71, 2.72, 2.73, 2.73, 2.77, 2.77, 3.13, 3.14, 3.14, 3.17, 3.17]}, "next_atom_beyond_those_A": 3.85, "Voronoi_volume_A3": 15.9}, "nearest_atom_to_that_site_now_A": 2.57, "Mg_to_that_A": 4.41, "over_the_lowest_form_eV": {"r²SCAN": 0.46}}, {"form": "H", "Mg": {"height_A": 2.61, "neighbours_A": {"Mo": [2.73, 2.73, 2.75, 2.83, 2.83, 2.83, 2.93, 3.03, 3.03, 3.06, 3.21, 3.21, 3.23]}, "next_atom_beyond_those_A": 4.25, "Voronoi_volume_A3": 18.2, "from_the_nearest_Mo_site_A": 0.19, "Bader_charge_e": 1.55}, "emptiest_Mo_site_before_it_was_emptied": {"height_A": 2.61, "neighbours_A": {"Mo": [2.71, 2.71, 2.72, 2.73, 2.73, 2.73, 2.73, 2.76, 3.14, 3.14, 3.14, 3.14, 3.15, 3.19]}, "next_atom_beyond_those_A": 4.44, "Voronoi_volume_A3": 15.6}, "nearest_atom_to_that_site_now_A": 2.54, "Mg_to_that_A": 2.54, "over_the_lowest_form_eV": {"r²SCAN": 0.62}}], "lowest_form_over_the_lowest_state_of_Mg_here_eV": {"r²SCAN": 2.47, "PBEsol": 2.44, "RPBE": 2.22}, "main_hops": [{"hop": 1, "between_forms": ["A", "B"], "atoms_that_move_A": [["Mg", 2.11]], "Mg_at_the_top": {"height_A": 1.26, "neighbours_A": {"Mo": [2.7, 2.71, 2.72, 2.75, 2.75, 2.85, 2.95]}, "next_atom_beyond_those_A": 3.29, "Voronoi_volume_A3": 19.8, "Bader_charge_e": 1.53}, "top_over_its_two_ends_eV": {"r²SCAN": [0.29, 0.24]}, "top_over_the_lowest_form_eV": {"r²SCAN": 0.29}}, {"hop": 2, "between_forms": ["E", "D"], "atoms_that_move_A": [["Mg", 2.21]], "Mg_at_the_top": {"height_A": 1.93, "neighbours_A": {"Mo": [2.71, 2.72, 2.72, 2.73, 2.73, 2.74]}, "next_atom_beyond_those_A": 3.31, "Voronoi_volume_A3": 19.9, "Bader_charge_e": 1.53}, "top_over_its_two_ends_eV": {"r²SCAN": [0.41, 0.58]}, "top_over_the_lowest_form_eV": {"r²SCAN": 0.74}}, {"hop": 3, "between_forms": ["A", "one that isn't listed"], "atoms_that_move_A": [["Mo", 2.45]], "Mo_at_the_top": {"height_A": 0.28, "neighbours_A": {"Mo": [2.61, 2.61, 2.75, 2.75, 2.79, 2.96, 3.24, 3.25], "Mg": [2.99]}, "next_atom_beyond_those_A": 3.38, "Voronoi_volume_A3": 19.6, "Bader_charge_e": 0.03}, "top_over_the_lowest_form_eV": {"r²SCAN": 1.27}}, {"hop": 4, "between_forms": ["one that isn't listed", "C"], "atoms_that_move_A": [["Mo", 2.66]], "Mo_at_the_top": {"height_A": 1.34, "neighbours_A": {"Mo": [2.61, 2.66, 2.66, 2.73, 2.73, 2.91, 3.15, 3.15], "Mg": [2.99]}, "next_atom_beyond_those_A": 3.62, "Voronoi_volume_A3": 19.2, "Bader_charge_e": -0.04}, "top_over_the_lowest_form_eV": {"r²SCAN": 1.29}}, {"hop": 5, "between_forms": ["F", "B"], "atoms_that_move_A": [["Mo", 2.4]], "Mo_at_the_top": {"height_A": 0.16, "neighbours_A": {"Mo": [2.59, 2.59, 2.76, 2.76, 2.82, 3.19, 3.23], "Mg": [2.92]}, "next_atom_beyond_those_A": 3.34, "Voronoi_volume_A3": 19.7, "Bader_charge_e": 0.03}, "top_over_its_two_ends_eV": {"r²SCAN": [0.99, 1.28]}, "top_over_the_lowest_form_eV": {"r²SCAN": 1.33}}, {"hop": 6, "between_forms": ["G", "H"], "atoms_that_move_A": [["Mo", 2.61]], "Mo_at_the_top": {"height_A": 1.8, "neighbours_A": {"Mo": [2.65, 2.68, 2.68, 2.7, 2.7, 2.71]}, "next_atom_beyond_those_A": 3.17, "Voronoi_volume_A3": 19.0, "Bader_charge_e": 0.05}, "top_over_its_two_ends_eV": {"r²SCAN": [1.06, 0.9]}, "top_over_the_lowest_form_eV": {"r²SCAN": 1.51}}], "lowest_route_along_[1-10]": {"hops_in_a_repeat": 12, "repeat_A": {"[1-10]": 4.46, "[11-1]": 0.0}, "highest_hop": 6, "migration_barrier_eV": {"r²SCAN": 1.51, "PBEsol": 1.42, "RPBE": 1.35}}, "lowest_route_along_[11-1]": {"hops_in_a_repeat": 5, "repeat_A": {"[1-10]": 0.0, "[11-1]": 2.73}, "highest_hop": 5, "migration_barrier_eV": {"r²SCAN": 1.33, "PBEsol": 1.21, "RPBE": 1.18}}}, {"defect": "Mg as an interstitial, or on a site beside an interstitial Mo atom", "not_calculated": "The learned potential put this defect's forms, and any routes that it found, over 1 eV above another's."}], "result": {"in the perfect crystal": {"carried_in_r²SCAN_by": "Mg in place of Mo, with one Mo vacancy", "activation_energy_eV": {"r²SCAN": 4.31, "PBEsol": 4.15, "RPBE": 3.86}}, "along [1-10]": {"carried_in_r²SCAN_by": "Mg in place of Mo, with one Mo vacancy", "activation_energy_eV": {"r²SCAN": 3.98, "PBEsol": 3.86, "RPBE": 3.57}}, "along [11-1]": {"carried_in_r²SCAN_by": "Mg in place of Mo, with one Mo vacancy", "activation_energy_eV": {"r²SCAN": 3.8, "PBEsol": 3.66, "RPBE": 3.4}}, "segregation_energy_eV_negative_if_bound": {"r²SCAN": -0.02, "PBEsol": 0.02, "RPBE": 0.0}, "easiest_top_over_the_lowest_state_in_the_perfect_crystal_eV": {"r²SCAN": 3.77, "PBEsol": 3.67, "RPBE": 3.4}, "easiest_direction_less_the_perfect_crystal_eV": {"r²SCAN": -0.52, "PBEsol": -0.49, "RPBE": -0.46}, "agreement": "The methods agree on the sign. In r²SCAN, PBEsol and RPBE the activation energy is lower along the boundary. They span 0.06 eV, or 12% of the largest.", "with_the_segregation_energy_counted": {"about": "That difference plus the segregation energy is the change in the activation energy of the flux of Mg, while it's dilute and in equilibrium with the perfect crystal. A strongly bound one soon fills its sites, and then gains less.", "easiest_direction_less_the_perfect_crystal_eV": {"r²SCAN": -0.54, "PBEsol": -0.47, "RPBE": -0.47}, "agreement": "The methods agree on the sign. In r²SCAN, PBEsol and RPBE that flux has a lower activation energy along the boundary. They span 0.07 eV, or 13% of the largest."}, "log10_rates": {"about": "The common logarithm of (kT/h) exp(−E/kT), per second, with that activation energy as E. The prefactor is assumed, and entropies and correlation are left out, so it may be off by a few powers of ten.", "at_100_C": {"easiest direction": {"r²SCAN": -38.4, "PBEsol": -36.5, "RPBE": -33.0, "spread": 5.4}, "perfect crystal": {"r²SCAN": -45.3, "PBEsol": -43.2, "RPBE": -39.2, "spread": 6.1}}, "at_400_C": {"easiest direction": {"r²SCAN": -15.3, "PBEsol": -14.3, "RPBE": -12.3, "spread": 3.0}, "perfect crystal": {"r²SCAN": -19.1, "PBEsol": -17.9, "RPBE": -15.8, "spread": 3.3}}}}, "structures": {"of": "Mg in place of Mo, with one Mo vacancy, at the boundary, relaxed in r²SCAN", "cell_A": [[8.9117, 0.0, 0.0], [4.4559, 8.186, 0.0], [0.0, 0.0, 25.8702]], "boundary_at_z_A": 12.94, "symbols": "Mo Mo Mo Mo Mo Mo Mo Mo Mo Mo Mo Mo Mo Mo Mo Mo Mo Mo Mo Mo Mo Mo Mo Mo Mo Mo Mo Mo Mo Mo Mo Mo Mo Mo Mo Mo Mo Mo Mo Mo Mo Mo Mo Mo Mo Mo Mo Mo Mo Mo Mo Mo Mo Mo Mo Mo Mo Mo Mo Mo Mo Mo Mo Mo Mo Mo Mo Mo Mo Mo Mo Mo Mo Mo Mo Mo Mo Mo Mo Mo Mo Mo Mo Mo Mo Mo Mo Mo Mo Mo Mo Mo Mo Mo Mo Mo Mo Mo Mo Mo Mo Mo Mo Mo Mo Mo Mo Mo Mo Mo Mo Mo Mo Mo Mo Mo Mo Mo Mg", "lowest_form_A": [[2.23, 0.47, 0.0], [0.0, 2.27, 1.36], [0.0, 2.27, 24.51], [6.68, 0.47, 0.0], [4.46, 2.27, 1.36], [4.46, 2.27, 24.51], [6.68, 3.2, 0.0], [4.46, 5.0, 1.36], [4.46, 5.0, 24.51], [6.68, 5.92, 0.0], [4.46, 7.73, 1.36], [4.46, 7.73, 24.51], [11.14, 3.2, 0.0], [8.91, 5.0, 1.36], [8.91, 5.0, 24.51], [11.14, 5.92, 0.0], [8.91, 7.73, 1.36], [8.91, 7.73, 24.51], [2.23, 1.38, 2.62], [-0.0, 0.45, 3.91], [2.22, 2.28, 5.19], [-0.0, 1.39, 6.49], [2.24, 0.47, 7.76], [-0.01, 2.28, 9.06], [2.29, 1.39, 10.29], [2.25, 2.26, 12.94], [-0.01, 0.43, 14.28], [2.21, 1.36, 15.53], [-0.01, 2.27, 16.79], [2.22, 0.45, 18.1], [-0.0, 1.36, 19.39], [2.22, 2.27, 20.68], [-0.0, 0.44, 21.97], [2.23, 1.37, 23.26], [6.68, 1.38, 2.62], [4.45, 0.45, 3.91], [6.68, 2.28, 5.19], [4.45, 1.37, 6.48], [6.67, 0.47, 7.76], [4.45, 2.29, 9.05], [6.61, 1.39, 10.29], [4.45, 0.42, 11.58], [6.65, 2.26, 12.94], [4.45, 0.45, 14.3], [6.68, 1.36, 15.53], [4.45, 2.27, 16.82], [6.68, 0.45, 18.1], [4.45, 1.36, 19.39], [6.68, 2.27, 20.69], [4.45, 0.44, 21.97], [6.68, 1.37, 23.26], [6.68, 4.1, 2.62], [4.45, 3.18, 3.9], [6.68, 5.01, 5.18], [4.45, 4.1, 6.49], [6.69, 3.22, 7.76], [4.45, 5.02, 9.06], [6.7, 4.08, 10.35], [4.45, 3.24, 11.58], [6.67, 4.99, 12.92], [4.45, 3.16, 14.28], [6.7, 4.08, 15.54], [4.45, 4.99, 16.82], [6.68, 3.18, 18.1], [4.45, 4.09, 19.39], [6.68, 4.99, 20.69], [4.45, 3.17, 21.97], [6.68, 4.1, 23.26], [6.68, 6.83, 2.61], [4.45, 5.91, 3.9], [6.68, 7.74, 5.19], [4.45, 6.84, 6.49], [6.69, 5.93, 7.77], [4.45, 7.76, 9.04], [6.64, 6.83, 10.35], [4.45, 5.96, 11.58], [6.69, 7.71, 12.95], [4.45, 5.88, 14.3], [6.68, 6.8, 15.54], [4.45, 7.73, 16.81], [6.68, 5.91, 18.1], [4.45, 6.82, 19.4], [6.68, 7.72, 20.69], [4.45, 5.9, 21.97], [6.68, 6.83, 23.26], [11.14, 4.1, 2.62], [8.91, 3.18, 3.91], [11.14, 5.01, 5.18], [8.91, 4.1, 6.48], [11.13, 3.22, 7.76], [8.91, 5.0, 9.1], [11.12, 4.08, 10.35], [11.13, 5.0, 12.92], [8.9, 3.19, 14.17], [11.12, 4.08, 15.54], [8.91, 5.0, 16.8], [11.13, 3.18, 18.1], [8.91, 4.08, 19.39], [11.14, 5.0, 20.69], [8.91, 3.17, 21.96], [11.14, 4.1, 23.26], [11.14, 6.83, 2.61], [8.91, 5.91, 3.91], [11.14, 7.74, 5.19], [8.91, 6.82, 6.49], [11.13, 5.93, 7.77], [8.91, 7.73, 9.05], [11.17, 6.83, 10.35], [8.9, 5.88, 11.57], [11.12, 7.72, 12.95], [8.9, 5.92, 14.28], [11.13, 6.8, 15.54], [8.91, 7.74, 16.82], [11.14, 5.91, 18.1], [8.91, 6.81, 19.39], [11.14, 7.72, 20.69], [8.91, 5.9, 21.97], [11.14, 6.83, 23.26], [-0.01, 0.86, 11.62]], "top_of_the_easiest_route_A": [[2.23, 0.47, 0.0], [0.0, 2.27, 1.36], [0.0, 2.27, 24.51], [6.68, 0.47, 0.0], [4.46, 2.27, 1.36], [4.46, 2.27, 24.51], [6.68, 3.2, 0.0], [4.46, 5.0, 1.36], [4.46, 5.0, 24.51], [6.68, 5.92, 0.0], [4.46, 7.73, 1.36], [4.46, 7.73, 24.51], [11.14, 3.2, 0.0], [8.91, 5.0, 1.36], [8.91, 5.0, 24.51], [11.14, 5.92, 0.0], [8.91, 7.73, 1.36], [8.91, 7.73, 24.51], [2.23, 1.38, 2.62], [-0.0, 0.45, 3.91], [2.23, 2.28, 5.19], [-0.0, 1.38, 6.47], [2.23, 0.47, 7.77], [-0.0, 2.28, 9.09], [2.26, 1.38, 10.32], [2.22, 2.23, 12.93], [-0.0, 0.48, 14.33], [2.23, 1.34, 15.55], [-0.0, 2.29, 16.83], [2.22, 0.45, 18.1], [-0.0, 1.35, 19.38], [2.23, 2.27, 20.68], [-0.0, 0.45, 21.96], [2.23, 1.37, 23.26], [6.68, 1.38, 2.62], [4.45, 0.46, 3.91], [6.68, 2.28, 5.19], [4.45, 1.38, 6.49], [6.68, 0.47, 7.77], [4.45, 2.3, 9.05], [6.64, 1.38, 10.32], [4.45, 0.49, 11.57], [6.68, 2.22, 12.93], [4.45, 0.43, 14.3], [6.68, 1.34, 15.55], [4.45, 2.26, 16.82], [6.68, 0.45, 18.1], [4.45, 1.36, 19.39], [6.68, 2.27, 20.68], [4.45, 0.44, 21.97], [6.68, 1.37, 23.26], [6.68, 4.1, 2.62], [4.45, 3.18, 3.9], [6.68, 5.01, 5.2], [4.45, 4.11, 6.49], [6.69, 3.21, 7.77], [4.45, 5.01, 9.07], [6.64, 4.11, 10.34], [4.45, 3.27, 11.6], [6.72, 4.89, 12.95], [4.45, 3.17, 14.28], [6.64, 4.08, 15.52], [4.45, 5.0, 16.8], [6.68, 3.18, 18.1], [4.45, 4.09, 19.38], [6.68, 4.99, 20.68], [4.45, 3.17, 21.97], [6.68, 4.1, 23.26], [6.68, 6.83, 2.62], [4.45, 5.91, 3.91], [6.68, 7.74, 5.2], [4.46, 6.84, 6.48], [6.69, 5.93, 7.78], [4.45, 7.72, 9.0], [6.61, 6.82, 10.39], [4.45, 6.13, 13.1], [6.73, 7.68, 12.97], [6.66, 6.78, 15.52], [4.45, 7.7, 16.79], [6.68, 5.91, 18.09], [4.46, 6.82, 19.4], [6.68, 7.72, 20.68], [4.45, 5.9, 21.96], [6.68, 6.83, 23.25], [11.14, 4.1, 2.62], [8.91, 3.19, 3.91], [11.14, 5.01, 5.2], [8.91, 4.1, 6.49], [11.13, 3.21, 7.77], [8.91, 5.05, 9.07], [11.17, 4.11, 10.35], [8.91, 3.27, 11.57], [11.09, 4.9, 12.95], [8.91, 3.16, 14.3], [11.17, 4.08, 15.52], [8.91, 5.0, 16.82], [11.14, 3.18, 18.1], [8.91, 4.09, 19.4], [11.14, 4.99, 20.68], [8.91, 3.17, 21.96], [11.14, 4.1, 23.26], [11.14, 6.83, 2.62], [8.91, 5.91, 3.91], [11.14, 7.74, 5.2], [8.91, 6.83, 6.48], [11.13, 5.93, 7.78], [8.91, 7.74, 9.06], [11.2, 6.82, 10.4], [8.91, 5.93, 11.57], [11.08, 7.68, 12.97], [8.91, 5.88, 14.3], [11.16, 6.78, 15.52], [8.91, 7.72, 16.82], [11.14, 5.91, 18.09], [8.91, 6.81, 19.39], [11.14, 7.72, 20.68], [8.91, 5.9, 21.97], [11.14, 6.83, 23.25], [-0.0, 0.45, 11.6]]}, "run_times": ["search for forms and paths on the learned potential PET-MAD, 13 runs (119 to 129 atoms): 2 to 3,639 s each on 8 vCPUs (AMD EPYC, Intel Xeon).", "search for forms and paths on the learned potential PET-MAD, 2 runs (119 to 121 atoms): 582 to 6,482 s each on 16 vCPUs (AMD EPYC).", "force constants on the learned potential PET-MAD, from which DFT's optimiser starts, 8 runs (119 to 120 atoms): 31 to 102 s each on 8 vCPUs (AMD EPYC, Intel Xeon).", "r²SCAN relaxations of forms, paths and saddles in the DFT code, 9 runs (119 to 120 atoms): 15 to 100 s each on one H100.", "r²SCAN single point, with a search for lower electronic states, in the DFT code, 21 runs (119 to 128 atoms): 32 to 49 s each on one H100.", "PBEsol stresses of the perfect crystal, for its lattice, in the DFT code (1 atoms): 5 s on 16 vCPUs (AMD EPYC).", "PBEsol single point, with a search for lower electronic states, in the DFT code, 10 runs (119 to 128 atoms): 19 to 33 s each on one H100.", "RPBE stresses of the perfect crystal, for its lattice, in the DFT code (1 atoms): 4 s on 16 vCPUs (AMD EPYC).", "RPBE single point, with a search for lower electronic states, in the DFT code, 10 runs (119 to 128 atoms): 19 to 34 s each on one H100.", "r²SCAN single point, with a search for lower electronic states, in the DFT code (120 atoms): 39 s on one H200.", "PBEsol single point, with a search for lower electronic states, in the DFT code (120 atoms): 22 s on one H200.", "RPBE single point, with a search for lower electronic states, in the DFT code (120 atoms): 23 s on one H200.", "r²SCAN relaxations of forms, paths and saddles in the DFT code, 5 runs (127 to 128 atoms): 361 to 1,379 s each on 8 vCPUs (AMD EPYC 9755).", "r²SCAN single point, with a search for lower electronic states, in the DFT code (128 atoms): 265 s on 16 vCPUs (AMD EPYC).", "PBEsol single point, with a search for lower electronic states, in the DFT code (128 atoms): 143 s on 16 vCPUs (AMD EPYC).", "RPBE single point, with a search for lower electronic states, in the DFT code (128 atoms): 108 s on 16 vCPUs (AMD EPYC)."]}